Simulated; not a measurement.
{"formula": "CaZnP2O7", "space_group": "P2_1/c", "property": "elastic stiffness", "method": {"name": "r²SCAN, from the stresses under strains of about 1% with the atoms relaxed, at 0 K", "program": "dft", "known_error": "In our tests of r²SCAN on semiconductors and insulators without moments, the bulk modulus was typically 6% from the measured one (167 crystals), and the shear modulus 4%, mostly too high (57)."}, "notes": ["The constants are the independent ones, in Voigt's notation, with x along a and y in the plane of a and b.", "The first three moduli are a polycrystal's, as Hill's means of Reuss's and Voigt's bounds, and they give the sound speeds and the Debye temperature. The hydrostatic bulk modulus is a single crystal's, in the limit of zero pressure. The minimum conductivity is Cahill's estimate of what vibrations alone would carry in the same solid fully disordered, at high temperature, and isn't the crystal's.", "An elastically stable crystal can still have unstable vibrations.", "The remaining notes are on the crystal's structure and ground state.", "The gap in r²SCAN is typically 20 to 30% too narrow, by our tests."], "structure": {"cell": {"a": 5.189, "b": 8.06, "c": 13.542, "beta": 111.46}, "sites": [["Ca", "4e", 0.0163, 0.1824, 0.2261], ["Zn", "4e", 0.2752, 0.6445, 0.6022], ["P", "4e", 0.3329, 0.208, 0.0222], ["P", "4e", 0.4264, 0.0238, 0.6698], ["O", "4e", 0.1138, 0.1942, 0.9112], ["O", "4e", 0.1979, 0.0417, 0.7136], ["O", "4e", 0.2518, 0.106, 0.102], ["O", "4e", 0.3105, 0.6174, 0.7657], ["O", "4e", 0.3155, 0.1009, 0.5524], ["O", "4e", 0.3707, 0.6705, 0.468], ["O", "4e", 0.4971, 0.1544, 0.3425]], "relaxed_in": "r²SCAN", "starting_structure": "a guess, made by putting other elements into another crystal's structure, and relaxing or resizing it with learned potentials"}, "values": {"bulk_modulus_GPa": 75.7, "shear_modulus_GPa": 40.5, "young_modulus_GPa": 103, "poisson_ratio": 0.27, "elastically_stable": true, "elastic_constants_GPa": {"C11": 154, "C12": 60.3, "C13": 42.1, "C22": 140, "C23": 51.5, "C33": 104, "C44": 43.9, "C55": 39.6, "C66": 42.5, "C15": -13.7, "C25": -17.9, "C35": -4.1, "C46": -6.8}, "density_g_per_cm3": 3.52, "hydrostatic_bulk_modulus_GPa": 72.8, "bulk_modulus_bounds_GPa": [72.8, 78.5], "shear_modulus_bounds_GPa": [39.6, 41.5], "universal_anisotropy_index": 0.32, "bulk_over_shear_modulus": 1.87, "young_moduli_along_x_y_z_GPa": [122, 99.4, 82.1], "linear_compressibilities_along_x_y_z_per_TPa": [3.62, 3.66, 6.45], "longitudinal_sound_speed_km_per_s": 6.07, "transverse_sound_speed_km_per_s": 3.39, "mean_sound_speed_km_per_s": 3.78, "debye_temperature_K": 492, "minimum_lattice_thermal_conductivity_W_per_m_K": 1.4}, "ground_state": {"method": "r²SCAN", "program": "dft", "energy_above_hull_meV_per_atom": 0, "magnetic_order": "none"}, "run_times": {"this_property": ["r²SCAN relaxation in a fixed cell for the elastic constants, 9 runs (44 atoms, 36 k-points): from 24 s (4 steps) to 77 s (7 steps) on 16 vCPUs (Intel Xeon), summing to 7.2 min."]}}